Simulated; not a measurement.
{"material": "Ia-3 Lu₂O₃(110) on F-43m ZnTe(110)", "family": "junctions of semiconductors and insulators", "design": {"substrate": "ZnTe", "film": "Lu2O3", "fit": 1}, "method": "One abrupt interface between two stoichiometric slabs in vacuum, at 0 K, with the film strained to the substrate. Indices are on the axes of each space group's standard setting. Each crystal was relaxed beforehand in r²SCAN+rVV10 in VASP. The learned potential PET-MAD ranked its faces and endings, and with D3 chose the arrangement, and but for magnetic metals and some other magnets set the film's thinning and inner displacements and each slab's far face, which DFT holds as they are. r²SCAN+rVV10 in our DFT code (PAW, 480 eV, dipole correction) relaxed up to 6 Å on each side of the interface, and the same atoms of each slab alone, for up to three pairs of endings. The values are those of the pair with the highest work of separation less the cost of its two cuts, which is the potential's less what the bare slabs gain in DFT. Band edges are those of the unstrained bulk crystals in HSE06, plus any spin–orbit shift from r²SCAN in VASP, lined up by the atoms' potentials in each slab's middle, and followed to the interface along any field there.", "check_against_measurements": {"summary": "The valence offsets were compared with published measurements on 103 pairs, whatever face was measured, and the conduction offsets on 40, many of them derived from measured gaps. They were 0.91 and 0.93 eV off (root mean square). Half of the valence offsets were within 0.38 eV, but 19 missed by over 1 eV, and the worst by 3.9 eV. Sorted afterwards, those with a face that is said to be made neutral by a partly filled plane, or with a warning of a field, did no better than predicting no change, and those with a gap of over 6 eV were about 1.2 eV off. The work and the dipole are unchecked. About a fifth of the library was added after this comparison: most of its magnets, ordered alloys and semimetals, every crystal of over 24 atoms, and those with Pr, Nd or a noble gas.", "properties": {"valence offset": {"bar": "missed, with a mean error in a change of 0.92 eV, against a bar of 0.35 and 1.76 for predicting no change", "least_change_taken_as_resolved": "0.95 eV"}, "conduction offset": {"bar": "missed, with a mean error in a change of 0.70 eV, against a bar of 0.35 and 1.42 for predicting no change", "least_change_taken_as_resolved": "0.95 eV"}}}, "warnings": ["The 4f electrons of Lu are held in the core, as for a trivalent atom, by pslibrary's PAW files with an added f projector that was set by agreement with VASP.", "Only those faces of Lu₂O₃ that have small cells were tried, so it may have one of lower energy.", "Nothing tests how far the two crystals would react in time, or whether this interface could be grown. Other faces, endings or oxygen contents can give very different values."], "caution": "Some of these results are doubtful; see the notes after them.", "substrate": {"formula": "ZnTe", "space_group": "F-43m", "face": "(110)", "cells_in_the_ending": 1, "outer_planes_before_relaxing": "ZnTe, ZnTe at 2.2 Å", "on_the_relaxed_bare_face": "each element's outermost atom lies at a depth of 0.0 Å for Te and 0.7 Å for Zn", "hse06_gap_eV": 2.03, "r2scan_rvv10_gap_without_spin_orbit_coupling_eV": 1.83, "spin_orbit_coupling_included": true, "bare_ionisation_energy_eV": 5.37, "bare_electron_affinity_eV": 3.34}, "film": {"formula": "Lu2O3", "space_group": "Ia-3", "face": "(110)", "cells_in_the_ending": 1, "outer_planes_before_relaxing": "LuO₃, Lu₃O₂ at 0.4 Å, O at 0.6 Å, Lu₃O₃ at 2.0 Å", "on_the_relaxed_bare_face": "each element's outermost atom lies at a depth of 0.0 Å for O and 0.2 Å for Lu", "note": "The lattice lengths are the unstrained crystal's, and the bare levels the strained film's.", "hse06_gap_eV": 5.72, "r2scan_rvv10_gap_without_spin_orbit_coupling_eV": 4.64, "spin_orbit_coupling_included": true, "bare_ionisation_energy_eV": 6.26, "bare_electron_affinity_eV": 0.55}, "fit": "2 cells of Lu₂O₃(110) on 6 of ZnTe(110), with [001] along [1-1-1], in 157.1 Å² and 308 atoms; the film is strained by +2.9% and +2.9% in the plane and −2.3% along its normal", "values": {"valence_offset_eV": -2.41, "conduction_offset_eV": 1.27, "work_of_separation_J_per_m2": 0.56, "shortest_distance_across_A": 1.96, "interface_dipole_eV": -1.52, "alignment": "straddling (type I), with the lower conduction edge in ZnTe and the higher valence edge in ZnTe"}, "standard_errors": {"work_of_separation_J_per_m2": 0.01, "valence_offset_eV": 0.35, "conduction_offset_eV": 0.35, "interface_dipole_eV": 0.27, "shortest_distance_across_A": 0.03}, "definitions": {"valence_offset_eV": "The film's valence edge less the substrate's.", "conduction_offset_eV": "The film's conduction edge less the substrate's.", "work_of_separation_J_per_m2": "The energy to part the interface into two relaxed slabs, with the film still strained.", "shortest_distance_across_A": "The shortest distance between an atom of the substrate and one of the film.", "interface_dipole_eV": "How far joining raises the film's levels against the substrate's, from where a common vacuum level puts them.", "standard_errors": "Rough allowances for tied endings, a field in a slab, charge in r²SCAN's bands or a semimetal's gap on the k-mesh. They aren't statistical, and leave out the method's own error."}, "search": ["the learned potential PET-MAD, with D3's dispersion, relaxed 64 placings of 2 pairs of endings, and has a work of separation of 0.59 J/m² for this one", "ZnTe ends, before relaxing and in one cell of its face, in ZnTe, ZnTe at 2.2 Å", "Lu₂O₃ ends, before relaxing and in one cell of its face, in LuO₃, Lu₃O₂ at 0.4 Å, O at 0.6 Å, Lu₃O₃ at 2.0 Å"], "other_endings": ["in the same DFT with Lu₂O₃ ending in Lu₃O₃, LuO₃ at 0.4 Å, LuO₃ at 1.8 Å, Lu₃O₂ at 2.2 Å, which ranks 0.02 J/m² behind: valence offset −1.70 eV, conduction offset +1.98 eV, dipole −0.99 eV and work of separation 0.54 J/m², with a bare ionisation energy of 6.08 eV for Lu₂O₃ and O–Zn nearest across (its joined cell's furthest atom, of Zn, moved 0.77 Å)", "another pair of endings ties with the first, in this ranking or in the potential's alone, so its values could have come first"], "bonding": "shortest distance across 1.96 Å (O–Zn, the film's atom first); contacts within 1.17 times their covalent radii and 0.7 Å of both atoms' shortest: O–Zn 2.5 per nm² at 1.96–2.07 Å, Lu–Te 5.1 per nm² at 2.97–3.70 Å, Lu–Zn 1.3 per nm² at 3.28–3.61 Å", "structure": {"cell_A": [[8.606, 6.085, 0.0], [-8.606, 12.171, 0.0], [0.0, 0.0, 50.4]], "symbols": "Zn Te Zn Te Zn Te Zn Te Zn Te Zn Te Zn Te Zn Te Zn Te Zn Te Zn Te Zn Te Zn Te Zn Te Zn Te Zn Te Zn Te Zn Te Zn Te Zn Te Zn Te Zn Te Zn Te Zn Te Zn Te Zn Te Zn Te Zn Te Zn Te Zn Te Zn Te Zn Te Zn Te Zn Te Zn Te Zn Te Zn Te Zn Te Zn Te Zn Te Zn Te Zn Te Zn Te Zn Te Zn Te Zn Te Zn Te Zn Te Zn Te Zn Te Zn Te Zn Te Zn Te Zn Te Lu O O O Lu Lu O O O Lu O Lu O O Lu Lu O O Lu O Lu O O O Lu Lu O O O Lu O Lu O O Lu Lu O O Lu O Lu O O O Lu Lu O O O Lu O Lu O O Lu Lu O O Lu O Lu O O O Lu Lu O O O Lu O Lu O O Lu Lu O O Lu O Lu O O O Lu Lu O O O Lu O Lu O O Lu Lu O O Lu O Lu O O O Lu Lu O O O Lu O Lu O O Lu Lu O O Lu O Lu O O O Lu Lu O O O Lu O Lu O O Lu Lu O O Lu O Lu O O O Lu Lu O O O Lu O Lu O O Lu Lu O O Lu O Lu O O O Lu Lu O O O Lu O Lu O O Lu Lu O O Lu O Lu O O O Lu Lu O O O Lu O Lu O O Lu Lu O O Lu O", "substrate_atoms": 108, "positions_from_the_learned_potential_A": [[4.3, 11.7, 7.86], [-2.15, 10.49, 7.13], [-2.15, 9.14, 9.39], [-4.31, 7.61, 9.5], [-4.3, 12.16, 11.64], [-2.15, 10.63, 11.6], [-2.15, 9.13, 13.77], [-4.3, 7.61, 13.77], [4.3, 12.17, 15.92], [-2.15, 10.65, 15.92], [-2.15, 9.13, 18.07], [-4.3, 7.61, 18.07], [-4.28, 6.13, 20.27], [-2.12, 10.56, 20.29], [-2.07, 9.05, 22.51], [-4.28, 7.59, 22.51], [4.21, 12.31, 24.83], [-2.27, 10.71, 24.64], [-4.31, 11.7, 7.86], [-2.15, 16.57, 7.13], [-2.15, 15.23, 9.39], [-4.31, 13.7, 9.5], [4.3, 6.07, 11.64], [-2.15, 16.72, 11.6], [-2.15, 15.21, 13.77], [-4.3, 13.69, 13.77], [-4.3, 12.17, 15.92], [-2.15, 16.73, 15.92], [-2.15, 15.21, 18.07], [-4.3, 13.69, 18.07], [-4.26, 12.09, 20.12], [6.46, 4.64, 20.15], [-2.11, 15.24, 22.21], [-4.3, 13.86, 22.06], [-4.29, 12.0, 23.75], [-2.17, 16.44, 24.51], [-0.01, 17.79, 7.86], [2.15, 4.4, 7.13], [2.15, 3.06, 9.39], [-0.0, 1.53, 9.5], [0.0, 6.07, 11.64], [2.15, 4.55, 11.6], [2.15, 3.04, 13.77], [-0.0, 1.52, 13.77], [0.0, 0.0, 15.92], [2.15, 4.56, 15.92], [2.15, 3.04, 18.07], [-0.0, 1.52, 18.07], [0.01, 0.05, 20.26], [2.1, 4.61, 20.2], [2.02, 3.02, 22.27], [-0.09, 1.47, 22.5], [-0.19, 18.1, 24.68], [2.23, 4.12, 24.59], [-0.01, 5.62, 7.86], [2.15, 10.49, 7.13], [2.15, 9.14, 9.39], [-0.0, 7.61, 9.5], [0.0, 12.16, 11.64], [2.15, 10.63, 11.6], [2.15, 9.13, 13.77], [0.0, 7.61, 13.77], [-0.0, 6.09, 15.92], [2.15, 10.65, 15.92], [2.15, 9.13, 18.07], [-0.0, 7.61, 18.07], [-0.02, 6.18, 20.33], [2.19, 10.65, 20.2], [2.11, 9.13, 22.34], [0.07, 7.52, 22.65], [0.45, 5.96, 25.07], [2.16, 10.6, 24.51], [-0.01, 11.7, 7.86], [-6.46, 10.49, 7.13], [-6.46, 9.14, 9.39], [-0.0, 13.7, 9.5], [0.0, 18.25, 11.64], [-6.45, 10.63, 11.6], [2.15, 15.21, 13.77], [0.0, 13.69, 13.77], [-0.0, 12.17, 15.92], [-6.45, 10.65, 15.92], [2.15, 15.21, 18.07], [0.0, 13.69, 18.07], [0.01, 12.1, 20.13], [-6.46, 10.66, 20.17], [-6.39, 9.1, 22.26], [0.03, 13.72, 22.21], [-0.04, 11.76, 23.82], [-6.44, 10.77, 24.25], [4.3, 5.62, 7.86], [-2.15, 4.4, 7.13], [-2.15, 3.06, 9.39], [4.3, 7.61, 9.5], [4.3, 12.16, 11.64], [-2.15, 4.55, 11.6], [6.45, 9.13, 13.77], [4.3, 7.61, 13.77], [4.3, 6.09, 15.92], [-2.15, 4.56, 15.92], [6.45, 9.13, 18.07], [4.3, 7.61, 18.07], [4.28, 6.11, 20.21], [-2.15, 4.59, 20.22], [-2.14, 3.09, 22.37], [4.3, 7.61, 22.4], [4.27, 5.53, 23.91], [-2.06, 4.67, 24.49], [-3.33, 11.53, 43.13], [2.35, 13.95, 43.2], [0.91, 8.15, 43.27], [-3.34, 9.37, 43.12], [-1.16, 8.91, 42.97], [3.17, 2.88, 42.96], [-1.48, 6.83, 42.84], [-1.31, 11.21, 42.9], [-3.75, 13.68, 43.04], [0.59, 6.04, 42.82], [1.87, 1.86, 41.71], [-4.85, 8.91, 41.69], [-4.67, 11.23, 41.55], [-0.51, 13.74, 41.42], [-2.49, 5.62, 41.47], [1.77, 8.75, 41.4], [-4.52, 6.72, 41.26], [-0.36, 9.29, 41.03], [-0.21, 11.6, 41.12], [1.63, 6.55, 41.02], [3.0, 2.4, 39.74], [-1.48, 6.73, 39.71], [-3.82, 9.24, 39.75], [-3.48, 13.73, 39.6], [-3.9, 11.56, 39.53], [0.36, 5.47, 39.55], [-1.72, 11.24, 39.49], [-6.03, 12.46, 39.37], [1.0, 12.42, 39.36], [-1.65, 8.9, 39.33], [1.75, 15.44, 38.08], [-2.69, 5.89, 37.99], [3.7, 3.46, 38.0], [-0.06, 9.5, 37.86], [-4.71, 8.71, 37.76], [-0.41, 11.75, 37.76], [-0.75, 14.0, 37.67], [-4.52, 10.91, 37.53], [-6.73, 11.52, 37.54], [-2.57, 8.05, 37.45], [0.81, 5.46, 36.21], [-1.79, 11.09, 36.17], [-3.39, 14.1, 36.16], [0.91, 12.26, 36.05], [3.09, 2.81, 36.0], [-1.19, 8.92, 35.99], [-5.94, 12.82, 35.94], [-5.64, 8.15, 35.83], [0.65, 7.63, 35.82], [-3.78, 11.96, 35.77], [-2.46, 7.9, 34.54], [-0.58, 11.95, 34.45], [-0.42, 5.11, 34.46], [-4.85, 10.68, 34.32], [1.74, 8.71, 34.23], [-2.56, 14.79, 34.23], [-0.27, 9.78, 34.13], [3.9, 3.18, 33.99], [-4.54, 8.51, 34.0], [-2.66, 12.56, 33.91], [-1.34, 8.5, 32.68], [-5.77, 12.83, 32.63], [0.52, 12.3, 32.62], [0.82, 7.64, 32.52], [0.4, 5.47, 32.46], [-3.93, 11.53, 32.46], [2.58, 14.28, 32.4], [-1.73, 6.36, 32.29], [-3.33, 9.37, 32.28], [2.67, 2.83, 32.24], [-2.55, 12.42, 31.01], [1.61, 8.93, 30.9], [-0.6, 9.54, 30.93], [-4.37, 6.44, 30.77], [-0.41, 11.75, 30.69], [-4.71, 8.69, 30.66], [-5.08, 10.93, 30.59], [-0.21, 4.84, 30.45], [-2.41, 14.55, 30.46], [1.76, 11.12, 30.38], [-3.52, 11.51, 29.1], [2.6, 14.05, 28.96], [0.9, 8.01, 29.08], [-3.43, 9.21, 28.95], [-1.26, 8.89, 28.89], [3.16, 2.84, 28.78], [-1.66, 6.7, 28.84], [-1.36, 11.17, 28.78], [-3.62, 13.7, 28.69], [0.48, 5.87, 28.65], [1.78, 1.79, 27.52], [-4.93, 8.96, 27.3], [-4.76, 11.15, 27.43], [-0.7, 13.59, 27.22], [-2.5, 5.6, 27.26], [-6.8, 11.7, 27.2], [-4.2, 6.9, 26.66], [-0.45, 9.28, 26.98], [-0.26, 11.45, 27.04], [1.39, 6.6, 26.65], [5.28, 8.49, 43.13], [2.35, 4.83, 43.2], [-7.7, 11.19, 43.27], [5.26, 6.33, 43.12], [7.45, 5.87, 42.97], [3.17, 12.01, 42.96], [-1.48, 15.96, 42.84], [-1.31, 2.09, 42.9], [4.85, 10.64, 43.04], [0.59, 15.17, 42.82], [1.87, 10.99, 41.71], [3.76, 5.87, 41.69], [3.94, 8.19, 41.55], [-0.51, 4.61, 41.42], [-2.49, 14.74, 41.47], [-6.83, 11.8, 41.4], [4.09, 3.68, 41.26], [8.25, 6.25, 41.03], [-0.21, 2.47, 41.12], [1.63, 15.68, 41.02], [3.0, 11.53, 39.74], [-1.48, 15.86, 39.71], [4.78, 6.2, 39.75], [5.12, 10.68, 39.6], [4.71, 8.51, 39.53], [0.36, 14.6, 39.55], [6.88, 8.2, 39.49], [2.58, 9.42, 39.37], [1.0, 3.3, 39.36], [6.96, 5.86, 39.33], [1.75, 6.32, 38.08], [-2.69, 15.02, 37.99], [3.7, 12.59, 38.0], [-0.06, 0.37, 37.86], [3.89, 5.66, 37.76], [-0.41, 2.62, 37.76], [-0.75, 4.87, 37.67], [4.09, 7.87, 37.53], [1.87, 8.48, 37.54], [6.04, 5.01, 37.45], [0.81, 14.58, 36.21], [6.81, 8.04, 36.17], [-3.39, 4.97, 36.16], [0.91, 3.13, 36.05], [3.09, 11.94, 36.0], [7.42, 5.88, 35.99], [2.66, 9.78, 35.94], [2.96, 5.11, 35.83], [0.65, 16.76, 35.82], [4.82, 8.92, 35.77], [6.14, 4.86, 34.54], [-0.58, 2.82, 34.45], [-0.42, 14.24, 34.46], [3.75, 7.64, 34.32], [-6.86, 11.75, 34.23], [-2.56, 5.66, 34.23], [-0.27, 0.65, 34.13], [3.9, 12.3, 33.99], [4.06, 5.46, 34.0], [5.95, 9.52, 33.91], [7.27, 5.45, 32.68], [2.83, 9.78, 32.63], [0.52, 3.17, 32.62], [0.82, 16.76, 32.52], [0.4, 14.6, 32.46], [4.67, 8.49, 32.46], [2.58, 5.15, 32.4], [-1.73, 15.48, 32.29], [5.28, 6.33, 32.28], [2.67, 11.95, 32.24], [6.05, 9.33, 30.95], [-7.01, 11.98, 30.88], [7.95, 6.47, 30.86], [4.24, 3.43, 30.74], [-0.39, 2.61, 30.65], [3.91, 5.66, 30.67], [3.56, 7.9, 30.59], [-0.18, 13.96, 30.43], [-2.44, 5.41, 30.5], [1.74, 1.99, 30.36], [5.06, 8.44, 29.04], [2.49, 5.07, 29.0], [-7.75, 11.12, 29.02], [5.19, 6.2, 28.93], [7.38, 5.87, 28.79], [3.07, 11.92, 28.86], [-1.59, 15.83, 28.76], [-1.29, 2.02, 28.64], [4.94, 10.68, 28.66], [0.5, 14.89, 28.51], [1.68, 10.98, 27.6], [3.58, 5.87, 27.36], [3.7, 8.05, 27.45], [-0.58, 4.52, 27.38], [-2.54, 14.79, 27.21], [1.64, 8.74, 27.18], [4.34, 3.87, 27.26], [8.27, 6.38, 26.58], [-0.09, 2.45, 26.98], [1.69, 15.62, 26.95]], "relaxed_positions_A": [[4.3, 11.7, 7.86], [-2.15, 10.49, 7.13], [-2.15, 9.14, 9.39], [-4.31, 7.61, 9.5], [-4.3, 12.16, 11.64], [-2.15, 10.63, 11.6], [-2.15, 9.13, 13.77], [-4.3, 7.61, 13.77], [4.3, 12.17, 15.92], [-2.15, 10.65, 15.92], [-2.15, 9.13, 18.07], [-4.3, 7.61, 18.07], [-4.29, 6.13, 20.3], [-2.14, 10.57, 20.28], [-2.06, 9.04, 22.48], [-4.28, 7.58, 22.55], [4.19, 12.25, 24.87], [-2.26, 10.71, 24.65], [-4.31, 11.7, 7.86], [-2.15, 16.57, 7.13], [-2.15, 15.23, 9.39], [-4.31, 13.7, 9.5], [4.3, 6.07, 11.64], [-2.15, 16.72, 11.6], [-2.15, 15.21, 13.77], [-4.3, 13.69, 13.77], [-4.3, 12.17, 15.92], [-2.15, 16.73, 15.92], [-2.15, 15.21, 18.07], [-4.3, 13.69, 18.07], [-4.26, 12.09, 20.13], [6.45, 4.64, 20.16], [-2.12, 15.25, 22.23], [-4.33, 13.86, 22.07], [-4.27, 12.01, 23.76], [-2.19, 16.46, 24.54], [-0.01, 17.79, 7.86], [2.15, 4.4, 7.13], [2.15, 3.06, 9.39], [-0.0, 1.53, 9.5], [0.0, 6.07, 11.64], [2.15, 4.55, 11.6], [2.15, 3.04, 13.77], [0.0, 1.52, 13.77], [0.0, 0.0, 15.92], [2.15, 4.56, 15.92], [2.15, 3.04, 18.07], [0.0, 1.52, 18.07], [0.0, 0.05, 20.27], [2.07, 4.61, 20.19], [1.97, 3.04, 22.27], [-0.12, 1.46, 22.52], [-0.18, 18.07, 24.72], [2.31, 3.99, 24.65], [-0.01, 5.62, 7.86], [2.15, 10.49, 7.13], [2.15, 9.14, 9.39], [-0.0, 7.61, 9.5], [0.0, 12.16, 11.64], [2.15, 10.63, 11.6], [2.15, 9.13, 13.77], [0.0, 7.61, 13.77], [0.0, 6.09, 15.92], [2.15, 10.65, 15.92], [2.15, 9.13, 18.07], [0.0, 7.61, 18.07], [-0.05, 6.22, 20.35], [2.17, 10.65, 20.2], [2.0, 9.11, 22.33], [0.02, 7.49, 22.64], [0.39, 5.44, 25.61], [2.13, 10.58, 24.53], [-0.01, 11.7, 7.86], [-6.46, 10.49, 7.13], [-6.46, 9.14, 9.39], [-0.0, 13.7, 9.5], [0.0, 18.25, 11.64], [-6.45, 10.63, 11.6], [2.15, 15.21, 13.77], [0.0, 13.69, 13.77], [0.0, 12.17, 15.92], [-6.45, 10.65, 15.92], [2.15, 15.21, 18.07], [0.0, 13.69, 18.07], [-0.0, 12.11, 20.15], [-6.46, 10.67, 20.16], [-6.37, 9.11, 22.27], [0.02, 13.74, 22.23], [-0.04, 11.76, 23.81], [-6.42, 10.78, 24.27], [4.3, 5.62, 7.86], [-2.15, 4.4, 7.13], [-2.15, 3.06, 9.39], [4.3, 7.61, 9.5], [4.3, 12.16, 11.64], [-2.15, 4.55, 11.6], [6.45, 9.13, 13.77], [4.3, 7.61, 13.77], [4.3, 6.09, 15.92], [-2.15, 4.56, 15.92], [6.45, 9.13, 18.07], [4.3, 7.61, 18.07], [4.25, 6.1, 20.22], [-2.16, 4.59, 20.21], [-2.18, 3.07, 22.35], [4.24, 7.62, 22.4], [4.24, 5.53, 23.89], [-2.14, 4.54, 24.54], [-3.31, 11.53, 43.11], [2.37, 13.95, 43.17], [0.92, 8.14, 43.24], [-3.33, 9.37, 43.09], [-1.15, 8.91, 42.94], [3.19, 2.88, 42.93], [-1.46, 6.83, 42.82], [-1.3, 11.21, 42.87], [-3.74, 13.68, 43.01], [0.6, 6.04, 42.79], [1.89, 1.86, 41.68], [-4.84, 8.91, 41.67], [-4.66, 11.23, 41.52], [-0.5, 13.74, 41.39], [-2.48, 5.62, 41.44], [1.78, 8.75, 41.37], [-4.51, 6.72, 41.24], [-0.35, 9.29, 41.0], [-0.2, 11.59, 41.09], [1.64, 6.55, 40.99], [3.01, 2.4, 39.71], [-1.46, 6.73, 39.68], [-3.81, 9.24, 39.72], [-3.47, 13.72, 39.57], [-3.89, 11.56, 39.5], [0.37, 5.47, 39.52], [-1.71, 11.24, 39.46], [-6.02, 12.46, 39.34], [1.01, 12.42, 39.33], [-1.64, 8.9, 39.3], [1.76, 15.44, 38.05], [-2.68, 5.89, 37.96], [3.71, 3.46, 37.97], [-0.05, 9.5, 37.83], [-4.7, 8.71, 37.74], [-0.4, 11.74, 37.74], [-0.74, 13.99, 37.64], [-4.5, 10.91, 37.5], [-6.72, 11.52, 37.51], [-2.56, 8.05, 37.42], [0.82, 5.45, 36.19], [-1.78, 11.09, 36.14], [-3.38, 14.1, 36.13], [0.92, 12.26, 36.03], [3.1, 2.81, 35.97], [-1.17, 8.92, 35.97], [-5.93, 12.82, 35.91], [-5.63, 8.15, 35.8], [0.66, 7.63, 35.79], [-3.77, 11.96, 35.75], [-2.45, 7.9, 34.51], [-0.57, 11.95, 34.42], [-0.4, 5.11, 34.43], [-4.84, 10.68, 34.29], [1.75, 8.71, 34.2], [-2.55, 14.79, 34.2], [-0.25, 9.77, 34.1], [3.91, 3.18, 33.97], [-4.53, 8.51, 33.98], [-2.65, 12.56, 33.88], [-1.33, 8.49, 32.65], [-5.76, 12.83, 32.6], [0.54, 12.3, 32.6], [0.83, 7.63, 32.49], [0.41, 5.47, 32.43], [-3.92, 11.53, 32.43], [2.59, 14.28, 32.37], [-1.72, 6.35, 32.26], [-3.32, 9.37, 32.25], [2.68, 2.82, 32.21], [-2.54, 12.41, 30.99], [1.62, 8.94, 30.9], [-0.57, 9.55, 30.93], [-4.36, 6.44, 30.75], [-0.4, 11.75, 30.69], [-4.7, 8.69, 30.66], [-5.06, 10.93, 30.59], [-0.22, 4.82, 30.44], [-2.39, 14.54, 30.45], [1.77, 11.12, 30.38], [-3.5, 11.5, 29.11], [2.6, 14.05, 28.98], [0.9, 8.02, 29.1], [-3.41, 9.21, 28.97], [-1.23, 8.9, 28.91], [3.18, 2.84, 28.82], [-1.62, 6.69, 28.85], [-1.34, 11.15, 28.8], [-3.61, 13.7, 28.71], [0.53, 5.91, 28.72], [1.8, 1.79, 27.55], [-4.94, 8.97, 27.35], [-4.77, 11.14, 27.48], [-0.69, 13.58, 27.28], [-2.51, 5.64, 27.28], [-6.78, 11.68, 27.25], [-4.19, 6.89, 26.7], [-0.41, 9.29, 27.02], [-0.22, 11.44, 27.07], [1.5, 6.55, 26.78], [5.29, 8.49, 43.11], [2.37, 4.82, 43.17], [-7.69, 11.19, 43.24], [5.28, 6.33, 43.09], [7.46, 5.87, 42.94], [3.19, 12.01, 42.93], [-1.46, 15.95, 42.82], [-1.3, 2.08, 42.87], [4.86, 10.64, 43.01], [0.6, 15.17, 42.79], [1.89, 10.99, 41.68], [3.77, 5.86, 41.67], [3.95, 8.19, 41.52], [-0.5, 4.61, 41.39], [-2.48, 14.74, 41.44], [-6.82, 11.8, 41.37], [4.1, 3.68, 41.24], [8.26, 6.25, 41.0], [-0.2, 2.47, 41.09], [1.64, 15.68, 40.99], [3.01, 11.53, 39.71], [-1.46, 15.86, 39.68], [4.8, 6.19, 39.72], [5.13, 10.68, 39.57], [4.72, 8.51, 39.5], [0.37, 14.6, 39.52], [6.89, 8.2, 39.46], [2.59, 9.42, 39.34], [1.01, 3.29, 39.33], [6.97, 5.86, 39.3], [1.76, 6.31, 38.05], [-2.68, 15.02, 37.96], [3.71, 12.59, 37.97], [-0.05, 0.37, 37.83], [3.91, 5.66, 37.74], [-0.4, 2.62, 37.74], [-0.74, 4.87, 37.64], [4.1, 7.87, 37.5], [1.89, 8.48, 37.51], [6.05, 5.01, 37.42], [0.82, 14.58, 36.19], [6.82, 8.04, 36.14], [-3.38, 4.97, 36.13], [0.92, 3.13, 36.03], [3.1, 11.94, 35.97], [7.43, 5.87, 35.97], [2.67, 9.78, 35.91], [2.97, 5.11, 35.8], [0.66, 16.75, 35.79], [4.84, 8.92, 35.75], [6.15, 4.85, 34.51], [-0.57, 2.82, 34.42], [-0.4, 14.24, 34.43], [3.77, 7.63, 34.29], [-6.85, 11.75, 34.2], [-2.55, 5.66, 34.2], [-0.25, 0.65, 34.1], [3.91, 12.3, 33.97], [4.07, 5.46, 33.98], [5.96, 9.51, 33.88], [7.28, 5.45, 32.65], [2.84, 9.78, 32.6], [0.54, 3.17, 32.6], [0.83, 16.76, 32.49], [0.41, 14.6, 32.43], [4.68, 8.49, 32.43], [2.59, 5.15, 32.37], [-1.72, 15.48, 32.26], [5.29, 6.33, 32.25], [2.68, 11.95, 32.21], [6.06, 9.34, 30.93], [-7.0, 11.98, 30.88], [7.97, 6.49, 30.86], [4.25, 3.42, 30.74], [-0.38, 2.6, 30.66], [3.93, 5.66, 30.68], [3.58, 7.9, 30.59], [-0.19, 13.95, 30.43], [-2.43, 5.4, 30.49], [1.74, 1.99, 30.37], [5.08, 8.44, 29.06], [2.52, 5.07, 29.05], [-7.76, 11.12, 29.04], [5.23, 6.22, 28.97], [7.4, 5.87, 28.82], [3.09, 11.92, 28.86], [-1.58, 15.84, 28.77], [-1.26, 2.04, 28.66], [4.98, 10.7, 28.66], [0.5, 14.9, 28.54], [1.71, 10.95, 27.63], [3.61, 5.88, 27.43], [3.71, 8.06, 27.5], [-0.47, 4.59, 27.29], [-2.54, 14.79, 27.24], [1.67, 8.72, 27.2], [4.36, 3.88, 27.33], [8.29, 6.37, 26.63], [-0.07, 2.41, 27.0], [1.69, 15.64, 27.01]], "largest_force_eV_per_A": 0.05}, "notes_on_the_results": {"known_limit": "Where our DFT code holds a lanthanide's 4f shell in the core, it uses pslibrary's PAW files with an added f projector. That projector was set by agreement with VASP, so a repeat in VASP isn't wholly independent. Our DFT code often warns that a k-mesh, which is shifted off Γ, lacks the crystal's symmetry. For 107 bulk crystals with that warning, the HSE06 gaps were within 0.1 eV of VASP's. Its effect on the slabs is untested. ", "warnings": ["In the slab of Lu₂O₃, the elements' potentials have shifted from the bulk's by amounts that differ by 0.26 eV, and their mean places its edges.", "The joined cell has rearranged, moving an atom of Zn in ZnTe by 1.3 Å, and another search could end elsewhere."]}, "run_times": ["structure search with the learned potential PET-MAD and D3 (308 atoms): 798 s on 16 vCPUs (AMD EPYC).", "r²SCAN+rVV10 potentials and edges of a bulk crystal in our DFT code (2 atoms): 4 s on 16 vCPUs (AMD EPYC).", "HSE06 band edges of a bulk crystal in our DFT code (2 atoms): 26 s on 16 vCPUs (Intel Xeon).", "r²SCAN+rVV10 potentials and edges of a bulk crystal in our DFT code (40 atoms): 13 s on 16 vCPUs (AMD EPYC).", "HSE06 band edges of a bulk crystal in our DFT code (40 atoms): 102 s on 60 vCPUs (AMD EPYC).", "r²SCAN+rVV10 relaxation of a slab in our DFT code, 4 runs (308 atoms): 5,522 to 13,000 s each on 60 vCPUs (Intel Xeon).", "r²SCAN+rVV10 single point of a slab in our DFT code, 2 runs (308 atoms): 2,891 to 3,686 s each on 60 vCPUs (Intel Xeon).", "r²SCAN+rVV10 relaxation of a slab in our DFT code (108 atoms): 71 s on 16 vCPUs (AMD EPYC).", "r²SCAN+rVV10 single point of a slab in our DFT code (108 atoms): 163 s on 16 vCPUs (Intel Xeon).", "r²SCAN+rVV10 relaxation of a slab in our DFT code, 2 runs (200 atoms): 1,659 to 3,136 s each on 16 vCPUs (AMD EPYC, Intel Xeon).", "r²SCAN+rVV10 single point of a slab in our DFT code, 2 runs (200 atoms): 495 to 527 s each on 16 vCPUs (AMD EPYC)."]}